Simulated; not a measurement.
{"reaction": "Sc(Me-amd)Cp2 + HCl → Sc(Me-amd)CpCl + CpH", "what": "Protolysis in the gas: the Cl of HCl takes the place of Cp on Sc, and that leaves with its H.", "abbreviations": {"Me-amd": "N,N'-dimethylacetamidinate, C4H9N2", "CpH": "cyclopentadiene, C5H6", "Cp": "cyclopentadienyl, C5H5"}, "about": "One reaction of two uncharged molecules in the gas. The first is a precursor for atomic layer or chemical vapour deposition, a fragment of one or the product of its earlier exchanges, and the other a co-reactant, etchant, by-product or radical that it may meet. Such reactions run where doses overlap, and are only analogues of those on a surface. The reaction was listed by rule, so the same pair may react faster in another way, and its molecules may never have been made. Each is taken as a monomer, though some, such as BH3 and many of Al's, dimerise. Formulas show which atoms are joined, and no multiple bonds.", "method": {"program": "PySCF 2.15.1, in Gaussian basis sets with density fitting. Elements beyond Kr have scalar-relativistic core potentials, and lighter ones no relativity.", "search": "The learned potential OrbMol-v2 searched each molecule's shapes, conformers and spins. It sought the path from random guesses with the bonds half made, and by drawing the free molecules together, and followed each saddle down on both sides. Isomers of one complex are taken to interconvert freely.", "structures": "The lowest few forms of each molecule and the lowest path's saddles were relaxed in ωB97X-D3(BJ), in def2-TZVP with def2-SVP on C and H. So were that path's intermediates, and the reactants' complex and the deepest one where the potential binds them by over 34 kJ/mol, in one whole spin. That functional also gave the harmonic vibrations (by finite differences), the dipoles, the Mayer bond orders and the Hirshfeld charges, whose free atoms are spherical, spin-restricted Hartree–Fock ones.", "energies": "Single points on those structures in def2-TZVPD, with no counterpoise correction. ωB97M-V is the main method, and each molecule has the spin that is lowest in it. Open shells are unrestricted, and so is a singlet saddle, pair's complex or molecule with a partly filled d shell, where ωB97X-D3(BJ) finds that lower. Those states were tested for stability only in that functional, from which the others start. The d⁰ molecules of Cr, Ru and Os were tested too, unless a doubt says otherwise, but are taken as open shells only where all four functionals prefer that by 8 kJ/mol or more, since exact exchange favours it. Other singlet molecules are restricted and untested. r²SCAN has no exact exchange, and usually puts barriers too low. Spin–orbit coupling is left out, but for the levels of free O, OH and halogen atoms, which are from separate first-order PBE0 runs in our DFT code.", "thermal_terms": "Ideal gases at 1 bar, of rigid rotors with unscaled harmonic vibrations, each in one conformer. The entropy of modes under about 100 cm⁻¹ is damped by Grimme's formula. All the methods share these terms.", "rates": "Transition-state theory from the free reactants over each saddle, with Eckart's tunnelling. That is in series with their meeting, as hard spheres 5 Å across, and with the products' parting, by detailed balance with such a meeting (or for a single product, with its falling apart at kT/h). They're forward rates, in the limit of high pressure, with any complex in a steady state. An error of 10 kJ/mol changes one eightfold at 300 °C. The shared entropies' error can be tenfold too, and isn't in the spread."}, "known_errors": ["Against measurements on small molecules, ωB97M-V missed three of our five marks. Its reaction enthalpies are off by 7 kJ/mol on average (8%) in 27 cases with no transition metal, which passed, and by 20 (24%) in 14 with one, which missed. Its 16 rates of abstraction are off threefold on average, which passed. Its 12 other rates are off twentyfold, and their changes between like cases by 106%, which missed. The worst are its only two of transition metals: Ti(NMe2)4 with NH3 is ten million times too slow, for no known reason, and Fe(CO)4 with H2, which changes spin, 20,000 times too fast. Its 20 activation energies are off by 7 kJ/mol (42%), which missed. In that order CCSD(T), which lacks that Ti case, is off by 6%, 16%, elevenfold, eightfold and 21%. Four more cases have no calculated rate. Nearly all the rates are of silanes and germanes, and none is of Mo, W, Ru, Rh or Ir, nor of an exchange between centres, a silylation, an addition to an oxo or a transfer of O.", "In 47 random cases with a rate, most of them small, a separate search from other random starts gave one over ten times higher in 1 (2%), by 300,000 times, and over ten times lower in 2.", "DFT refines only the potential's lowest saddle for a stage, unless that fails. "], "molecules": {"Sc(Me-amd)Cp2": {"spin": "singlet", "reacting_bonds": ["Sc–C 2.47 Å, order 0.37; summed over that group's 5 donor atoms, 1.74"], "charges_e": ["Sc +0.42"], "dipole_D": 2.59, "symmetry_number": 1}, "HCl": {"spin": "singlet", "reacting_bonds": ["H–Cl 1.28 Å, order 0.99"], "dipole_D": 1.26, "symmetry_number": 1}, "Sc(Me-amd)CpCl": {"spin": "singlet", "reacting_bonds": ["Sc–Cl 2.34 Å, order 0.99"], "charges_e": ["Sc +0.47"], "dipole_D": 5.25, "symmetry_number": 1}, "CpH": {"spin": "singlet", "reacting_bonds": ["H–C 1.11 Å, order 0.92"], "dipole_D": 0.49, "symmetry_number": 2}}, "reaction_enthalpy_at_298_K_kJ_mol": {"ωB97M-V": -28.1, "PW6B95-D3(BJ)": -22.5, "PBE0-D3(BJ)": -30.6, "r²SCAN-D4": -30.1, "range": "8.1 kJ/mol, 29% of their mean size", "signs": "agree"}, "of_which_zero_point_kJ_mol": 8.2, "reaction_entropy_at_298_K_J_mol_K": 42.6, "ωB97M-V_reaction_free_energy_at_1_bar_kJ_mol": {"100 °C": -44.1, "200 °C": -48.2, "300 °C": -52.2, "400 °C": -56.1}, "paths": [{"whole_spin": "singlet", "tries": 208, "path": "The lowest found. A lower one may exist.", "stages": [{"saddle_between": "the reactants' complex and the products' complex, by descents on the potential, whose saddle is like this one", "imaginary_mode_cm-1": "944i", "enthalpy_over_the_free_reactants_at_298_K_kJ_mol": {"ωB97M-V": 39.2, "PW6B95-D3(BJ)": 28.9, "PBE0-D3(BJ)": 21.9, "r²SCAN-D4": 11.3, "range": "27.9 kJ/mol, 110% of their mean size", "signs": "agree"}, "of_which_zero_point_kJ_mol": 0.0, "entropy_at_298_K_J_mol_K": -159.5, "parting": ["Sc–C 2.57 Å, order 0.28; summed over that group's 5 donor atoms, 1.22", "H–Cl 1.53 Å, order 0.48"], "forming": ["Sc–Cl 2.83 Å, order 0.48", "H–C 1.42 Å, order 0.36"], "charge_on_the_first_reactants_atoms_e": 0.1, "structure_Å": "Sc 0.00 0.00 0.00; C -0.49 1.66 -2.99; H -1.17 2.53 -2.94; H -0.58 1.23 -4.01; H 0.53 2.04 -2.89; N -0.74 0.69 -1.95; C -1.81 -0.07 -1.89; C -2.93 -0.07 -2.90; H -3.88 0.19 -2.41; H -3.05 -1.07 -3.33; H -2.75 0.65 -3.72; N -1.83 -0.85 -0.82; C -2.94 -1.73 -0.55; H -2.73 -2.31 0.36; H -3.89 -1.18 -0.38; H -3.11 -2.45 -1.37; C 2.34 -0.05 -1.07; H 2.70 0.93 -1.39; C 1.57 -0.96 -1.89; H 1.25 -0.77 -2.91; C 1.28 -2.08 -1.13; H 0.69 -2.94 -1.45; C 1.84 -1.90 0.19; H 2.17 -2.74 0.82; C 2.53 -0.63 0.17; H 3.09 -0.21 1.01; C 1.01 1.97 1.17; H 2.08 2.15 1.08; C 0.38 1.15 2.14; H 0.87 0.60 2.94; C -1.02 1.19 1.90; H -1.78 0.65 2.46; C -1.24 2.00 0.76; H -2.21 2.19 0.29; C 0.02 2.47 0.31; H 0.18 3.11 -0.56; Cl -0.55 -2.01 1.92; H 0.73 -1.93 1.07"}], "lowest_complexes_found": [{"what": "the products' complex", "enthalpy_over_the_free_reactants_at_298_K_kJ_mol": {"ωB97M-V": -58.1, "PW6B95-D3(BJ)": -53.3, "PBE0-D3(BJ)": -56.5, "r²SCAN-D4": -56.5, "range": "4.8 kJ/mol, 9% of their mean size", "signs": "agree"}, "entropy_at_298_K_J_mol_K": -137.1, "parting": ["Sc–C 3.00 Å, order 0.13; summed over that group's 5 donor atoms, 0.22", "H–Cl 2.86 Å, order 0.00"], "forming": ["Sc–Cl 2.37 Å, order 0.95", "H–C 1.10 Å, order 0.90"], "charge_on_the_first_reactants_atoms_e": 0.26}, {"what": "the reactants' complex", "enthalpy_over_the_free_reactants_at_298_K_kJ_mol": {"ωB97M-V": -33.9, "PW6B95-D3(BJ)": -32.2, "PBE0-D3(BJ)": -39.3, "r²SCAN-D4": -40.8, "range": "8.6 kJ/mol, 24% of their mean size", "signs": "agree"}, "entropy_at_298_K_J_mol_K": -160.1, "parting": ["Sc–C 2.45 Å, order 0.39; summed over that group's 5 donor atoms, 1.87", "H–Cl 1.36 Å, order 0.83"], "forming": ["Sc–Cl 4.43 Å, order 0.03", "H–C 2.93 Å, order 0.00"], "charge_on_the_first_reactants_atoms_e": 0.12}]}], "rates": {"°C": [100, 200, 300, 400], "log10_rate_constant_cm3_per_molecule_and_s": {"ωB97M-V": [-19.9, -18.7, -17.8, -17.2], "PW6B95-D3(BJ)": [-18.5, -17.6, -16.9, -16.4], "PBE0-D3(BJ)": [-17.5, -16.8, -16.2, -15.8], "r²SCAN-D4": [-16.1, -15.6, -15.3, -15.0], "range": [3.8, 3.1, 2.5, 2.2]}, "ωB97M-V_log10_chance_per_collision": [-10.5, -9.3, -8.5, -7.9], "ωB97M-V_limited_at_300_°C_by": "a saddle", "ωB97M-V_tunnelling_factor_at_the_highest_saddle": [1.8, 1.5, 1.3, 1.2]}, "doubts": ["Some of these results are doubtful; see the notes after them."], "notes_on_the_results": {"doubts": ["DFT didn't confirm the potential's lowest saddle for a stage of the singlet path, so the one given is from its next, which was up to 39 kJ/mol higher."]}, "run_times": ["search over shapes, conformers and spins, with the learned potential OrbMol-v2, 2 runs (27 to 36 atoms): 164 to 373 s each on 16 vCPUs (AMD EPYC).", "ωB97X-D3(BJ) relaxations and vibrations, and single points in four functionals, in PySCF, 2 runs (27 to 36 atoms): 2,977 to 10,709 s each on 16 vCPUs (AMD EPYC).", "search over shapes, conformers and spins, with the learned potential OrbMol-v2, 2 runs (2 to 11 atoms): 10 to 20 s each on 4 vCPUs (AMD EPYC).", "ωB97X-D3(BJ) relaxations and vibrations, and single points in four functionals, in PySCF, 2 runs (2 to 11 atoms): 8 to 154 s each on 4 vCPUs (AMD EPYC).", "search for a reaction's path, with the learned potential OrbMol-v2, 2 runs (38 atoms): 1,826 to 3,808 s each on 16 vCPUs (AMD EPYC, Intel Xeon).", "ωB97X-D3(BJ) saddle search and vibrations, and single points in four functionals, in PySCF (38 atoms): 26,093 s on 32 vCPUs (AMD EPYC).", "ωB97X-D3(BJ) relaxation of a complex, its vibrations, and single points in four functionals, in PySCF, 2 runs (38 atoms): 6,686 to 9,635 s each on 32 vCPUs (AMD EPYC)."]}